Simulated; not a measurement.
{"series": "The size of vanadium on a site of Ga in crystals with a gap, at the charge +2", "what_changes": "the host", "about": "These values are gathered from the members' own records, and the series may have further members that aren't given here. A pair of members is compared in the methods that have both. The methods disagree on it if two put it in opposite orders, each by more than any stated margin, and it's otherwise too close to tell if one is within that margin. Signs are counted likewise. A percentage is null where the mean size is within the margin. Agreement between methods doesn't show that they're right.", "quantities": [{"quantity": "the relaxation volume with the Fermi level tied to the conduction band's edge, in Å³", "methods_and_checks": ["Plane-wave PAW DFT, from supercells' stresses, with each method on its own lattice. Against measurements, and as a share of their mean size, HSE06 missed the volumes of 12 dopants in Si, Ge, GaAs and diamond by 20% on average, the pressure shifts of 16 levels in Si, Ge, GaAs and InP by 19%, and the traceless dipoles of 6 defects in Si and diamond by 26%, with every clear sign right. Most of those levels' shifts are largely the band's own. No other host was checked, and so no oxide or nitride."], "members": [{"member": "crystalline InGaZnO4 with Ga and Zn ordered", "HSE06": 13.5, "DD-r²SCAN": 13.0, "r²SCAN": 12.6}, {"member": "β-Ga2O3", "HSE06": 17.0, "DD-r²SCAN": 16.4, "r²SCAN": 16.2}], "agreement": {"margin": 0.7, "all methods": {"on_each_member's_sign": {"agree": 2, "disagree": 0}, "on_each_pair's_order": {"agree": 1, "disagree": 0}}, "DD-r²SCAN against HSE06": {"on_each_member's_sign": {"agree": 2, "disagree": 0}, "on_each_pair's_order": {"agree": 1, "disagree": 0}, "mean_difference": -0.55, "mean_absolute_difference_as_percent_of_the_mean_size": 3.6, "mean_absolute_difference_in_changes_between_members_as_percent_of_their_mean_size": 2.9}, "r²SCAN against HSE06": {"on_each_member's_sign": {"agree": 2, "disagree": 0}, "on_each_pair's_order": {"agree": 1, "disagree": 0}, "mean_difference": -0.85, "mean_absolute_difference_as_percent_of_the_mean_size": 5.6, "mean_absolute_difference_in_changes_between_members_as_percent_of_their_mean_size": 2.9}}}]}